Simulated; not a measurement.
{"property": "local vibrational modes of a defect", "host": "zinc-blende InP", "formula": "InP", "defect": "Be on a site of In paired with Se on a site of P", "symbol": "Be_In–Se_P", "charge": "0", "space_group_of_the_host": "F-43m", "series": ["Local modes of Be on a site of In paired with another defect, in zinc-blende InP", "Local modes of Be_In–Se_P in zinc-blende InP, by charge", "Local modes of Be_In–Se_P(0) across hosts"], "method": "Every value is calculated by DFT, and not measured, in the plane-wave PAW program VASP 6.6.1, and is in the meta-GGA r²SCAN unless it's under another method's name. The cell has 64 sites, on the lattice of r²SCAN in our DFT code, with a shifted 2×2×2 k-mesh, a cutoff of 500 eV and the PAW files Be, In_d, P_GW and Se_GW. Each run began with a rough one in PBEsol. The form and spin that it starts from were the lowest at this charge in HSE06, in a search of many sites, shapes and spins in our DFT code, on an earlier build, in which this charge is stable for some Fermi levels. That leaves out states whose carrier spreads into the host's bands. Such a search misses a lower form in about 4% of cases. r²SCAN relaxed that start, and moved the light atom (Be#1) by ±0.02 Å along three axes. The other force constants began as the perfect supercell's in r²SCAN, with guessed springs for new bonds. Those that a local mode needs were then calculated, by further moves along it, until at least 95% of it lay along calculated moves. That analysis is by our own code. To compare methods, r²SCAN, the screened hybrid HSE06 and the GGAs PBEsol and RPBE were each set to relax the defect in a cell of 64 sites with one k-point, and to move it there along the highest of those modes, up to three (only the highest of a degenerate set), allowing for a small change in their shape. All keep that one lattice. Each method's own would change its values. There is no dispersion term, spin–orbit coupling, temperature or zero-point expansion of the lattice.", "lab_check": "For modes of heavier atoms, r²SCAN passed a check against 45 measured lines in semiconductors, with none in an oxide. It found no mode for one. Its harmonic values of the rest were 2.0% off on average and 9% at worst, and its changes between defects in one host were 8% off, with the right sign in 269 of the 270 that were over 3%. HSE06 was about 2% off, and PBEsol and RPBE 3 to 4% too low. Over both H and heavier atoms, 45 isotope shifts were 4.6% off. Most of the measured lines were read in abstracts, reviews and tables, and no mode in a gap of the host's bands was among them.", "known_error": "No larger cell was tried in this host. In silicon, a cell of this size with this k-mesh mostly gave wavenumbers up to 3% lower than one of 216 sites, and another structure for H beside Pt or Ag. Harder PAW files at 950 eV changed 115 defects' modes by 0.5% on average and 7% at most. Moving every atom changed three defects' by at most 0.2%. A mode near a band's edge can count as local in one cell and not in another, and one can be missed if it's weakly localised, above all in a gap, or if it lies mostly on a displaced neighbour. Under 1,000 cm⁻¹ HSE06's values, which come from its forces, are now and then rough. ", "definitions": "A local mode here lies outside the perfect crystal's phonon bands (over 1% above their top, or in a gap and 2.5% clear of them), and has at least 30% of its kinetic energy on the light atoms and their neighbours. The defect's other atoms may have modes of their own, which are given apart, and only where they were calculated and lie over 2% above the bands. The point group is that of the atoms within about 3 Å of the defect, to 0.05 Å. Modes that it makes degenerate are given as one, at their mean, since the cell's shape and its k-points can split them, and can lower the point group too. Wavenumbers are harmonic unless they're called anharmonic, and are for each element's commonest isotope. Whether a mode shows in infrared absorption or Raman scattering isn't calculated. A light atom's force constants and own wavenumbers are with every other atom held, along its three principal axes, and aren't lines of a spectrum. Its quartiles are those of the wavenumbers among which its kinetic energy along that axis is shared once all atoms move. Inside the host's bands these are rough, since they rest mostly on the perfect crystal's force constants, and are no sharp lines. A small v is a vacancy.", "notes": ["HSE06 has no value for a mode that may mix strongly with others in that method, or that it found unstable.", "PBEsol has no value for a mode that may mix strongly with others in that method, or that it found unstable.", "RPBE has no value for a mode that may mix strongly with others in that method, or that it found unstable."], "structure_in_r²SCAN": {"shape": "One Be lies on a 4-fold site of In, with 3 P at 2.23 Å and 1 Se at 2.50 Å. One Se lies on a 4-fold site of P, with 1 Be at 2.50 Å and 3 In at 2.73 Å. Those two atoms are 2.50 Å apart.", "point_group": "C3v", "atoms_Å": {"Be#1": "0.000 0.000 0.000", "P#2": "1.228 1.230 1.401", "P#3": "-1.403 1.229 -1.228", "P#4": "1.229 -1.402 -1.230", "Se#5": "-1.445 -1.444 1.444"}, "largest_force_left_eV/Å": 0.009}, "electrons_in_r²SCAN": {"net_spin_μB": 0, "least_gap_within_one_spin_at_the_k_point_eV": 2.02, "energies_of_other_net_spins_above_it_unrelaxed_with_64_sites_and_one_k_point_eV": {"2 μB": 1.96}}, "top_of_the_host's_phonon_bands_in_r²SCAN": "341 cm⁻¹, from the force constants of a perfect cell of 216 sites. Those lack the long-range field of the longest longitudinal optical waves, which may lie higher, or in a gap. Without that field a gap among the optical bands can also close, and a mode in it then isn't listed.", "local_modes": [{"r²SCAN_wavenumber_cm⁻¹": 485, "degeneracy": 2, "split_in_this_cell_into_cm⁻¹": [485, 485], "lies": "42% above the host's phonon bands", "shares_of_its_kinetic_energy": {"Be#1": 0.82, "P#2": 0.06, "P#3": 0.06, "P#4": 0.06}, "by_method_with_64_sites_and_one_k_point_cm⁻¹": {"r²SCAN": 486, "HSE06": 493, "PBEsol": 487, "RPBE": 504}, "methods'_range_as_%_of_their_mean": 3.7}, {"r²SCAN_wavenumber_cm⁻¹": 354, "degeneracy": 1, "lies": "4% above the host's phonon bands, but so near them that the longest longitudinal optical waves, which the cell lacks, may reach it", "shares_of_its_kinetic_energy": {"Be#1": 0.39, "P#2": 0.14, "P#3": 0.14, "P#4": 0.13}, "moves_for_a_longest_of_1": {"Be#1": "0.57 0.57 -0.58", "P#2": "-0.23 -0.23 0.00", "P#3": "0.00 -0.22 0.24", "P#4": "-0.21 0.00 0.22"}, "changes_of_bonds_with_those_moves": {"Be#1–P#2": -0.52, "Be#1–P#3": -0.52, "Be#1–P#4": -0.52, "Be#1–Se#5": 0.98}, "direction_of_Be#1's_move": "0° from a ⟨111⟩ direction", "by_method_with_64_sites_and_one_k_point_cm⁻¹": {"r²SCAN": 355, "HSE06": 360, "PBEsol": 364, "RPBE": 381}, "methods'_range_as_%_of_their_mean": 7.2}, {"r²SCAN_wavenumber_cm⁻¹": 252, "degeneracy": 1, "lies": "in the gap between the host's phonon bands, from 179 to 295 cm⁻¹", "shares_of_its_kinetic_energy": {"Be#1": 0.44, "P#2": 0.18, "P#3": 0.11, "P#4": 0.07}, "moves_for_a_longest_of_1": {"Be#1": "0.58 0.66 -0.49", "P#2": "0.23 0.25 0.06", "P#3": "0.01 0.21 -0.16", "P#4": "0.16 0.08 -0.14"}, "changes_of_bonds_with_those_moves": {"Be#1–Se#5": 1.01}, "direction_of_Be#1's_move": "7° from a ⟨111⟩ direction", "note": "In a cell of 64 sites with one k-point it changed its shape, or by over 6%, so its value is less sure, and the methods aren't compared on it."}, {"r²SCAN_wavenumber_cm⁻¹": 247, "degeneracy": 2, "split_in_this_cell_into_cm⁻¹": [248, 247], "lies": "in the gap between the host's phonon bands, from 179 to 295 cm⁻¹", "shares_of_its_kinetic_energy": {"P#4": 0.23, "P#3": 0.21, "P#2": 0.17, "Be#1": 0.13}}], "light_atoms_in_r²SCAN": [{"atom": "Be#1", "neighbours_Å": {"P#2": 2.233, "P#3": 2.233, "P#4": 2.233, "Se#5": 2.501}, "principal_axes": [{"axis": "0.24 0.55 0.80", "force_constant_eV/Å²": 6.73, "own_wavenumber_cm⁻¹": 451, "quartiles_cm⁻¹": [490, 490, 490]}, {"axis": "0.78 -0.60 0.18", "force_constant_eV/Å²": 6.73, "own_wavenumber_cm⁻¹": 451, "quartiles_cm⁻¹": [490, 490, 490]}, {"axis": "0.58 0.58 -0.58", "force_constant_eV/Å²": 2.9, "own_wavenumber_cm⁻¹": 296, "quartiles_cm⁻¹": [250, 250, 350]}]}], "bonds_by_method_with_64_sites_and_one_k_point_Å": {"mean from Be#1 to P#2, P#3 and P#4": {"r²SCAN": 2.233, "HSE06": 2.233, "PBEsol": 2.232, "RPBE": 2.215}}, "host_crystal": {"primitive_cell_Å": ["2.9534 -2.9534 0.0000", "-2.9534 0.0000 -2.9533", "2.9534 2.9534 0.0000"], "supercell_matrices": {"64 sites": [[-2, -4, -2], [-2, 0, 2], [-2, 0, -2]]}}, "run_times": ["r²SCAN relaxation, force constants and local modes, in VASP, in the small cell, on a 2×2×2 k-mesh (64 atoms): 4,505 s on 32 vCPUs (AMD EPYC).", "r²SCAN relaxation and displacements, in VASP, in the small cell (64 atoms): 1,300 s on 16 vCPUs (AMD EPYC).", "HSE06 relaxation and displacements, in VASP, in the small cell (64 atoms): 2,203 s on 32 vCPUs (Intel Xeon).", "PBEsol relaxation and displacements, in VASP, in the small cell (64 atoms): 623 s on 16 vCPUs (AMD EPYC).", "RPBE relaxation and displacements, in VASP, in the small cell (64 atoms): 669 s on 16 vCPUs (AMD EPYC).", "r²SCAN single point at another spin, in VASP, in the small cell (64 atoms): 224 s on 16 vCPUs (AMD EPYC)."]}